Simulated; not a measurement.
{"formula": "ScZr3Rh12", "space_group": "P4/mmm", "property": "plasma frequency and Fermi velocity", "method": {"name": "r²SCAN", "program": "The DFT code and BoltzTraP2 26.3.1", "known_error": "In our tests on 28 metals, its plasma frequencies missed the measured ones by 13% in the median and were mostly too high, most of all in the magnets Fe and FeSn, at 1.7 and 2.6 times the measured."}, "notes": ["BoltzTraP2 interpolated the bands from 10008 irreducible k-points. The sums over the Fermi surface are at 300 K, without spin–orbit coupling. The plasma frequency is Drude's, unscreened. All electrons are taken to have one mean free path λ, which isn't calculated. Correlations that make electrons heavier are left out."], "structure": {"cell": {"a": 3.924, "c": 15.67}, "sites": [["Sc", "1a", 0, 0, 0], ["Zr", "1b", 0, 0, 0.5], ["Zr", "2g", 0, 0, 0.2488], ["Rh", "1c", 0.5, 0.5, 0], ["Rh", "1d", 0.5, 0.5, 0.5], ["Rh", "2h", 0.5, 0.5, 0.2492], ["Rh", "4i", 0, 0.5, 0.1237], ["Rh", "4i", 0, 0.5, 0.3744]], "relaxed_in": "r²SCAN", "starting_structure": "a guess, made by putting other elements into another crystal's structure, and relaxing or resizing it with learned potentials"}, "values": {"plasma_frequency_eV": 5.51, "rms_fermi_velocity_1e5_m_per_s": 4.59, "resistivity_times_mean_free_path_1e-16_ohm_m2": 8.17, "lowest_plasma_frequency_eV": 5.14, "highest_plasma_frequency_eV": 5.68, "resistivity_times_mean_free_path_along_best_axis_1e-16_ohm_m2": 7.53, "resistivity_times_mean_free_path_along_worst_axis_1e-16_ohm_m2": 9.83}, "ground_state": {"method": "r²SCAN", "program": "dft", "energy_above_hull_meV_per_atom": 2, "magnetic_order": "none"}, "notes_on_the_results": {"notes": ["The plasma frequency is 5.68 eV in the ab plane and 5.14 along c, with a root mean square of 5.51. On their own k-mesh, these sums have 0.83 states per eV and atom at the Fermi level.", "The resistivity times λ is 7.53 × 10⁻¹⁶ Ω m² in the ab plane and 9.83 along c, with a harmonic mean of 8.17."]}, "run_times": {"this_property": ["r²SCAN single point with band energies, 35 runs (16 atoms, 196 k-points): from 15 s (bands at 98 k-points) to 97 s (bands at 625 k-points) on 16 vCPUs, summing to 28 min.", "BoltzTraP2, band interpolation and Boltzmann transport, 5 runs (16 atoms, 20 bands): from 3 s (44 irreducible k-points) to 19 s (1,377 irreducible k-points) on 4 vCPUs (AMD EPYC), summing to 41 s.", "BoltzTraP2, band interpolation and Boltzmann transport, 2 runs (16 atoms, 20 bands): 78 s (3,750 irreducible k-points) and 9.7 min (10,008 irreducible k-points) on 32 vCPUs (Intel Xeon).", "Together these used 13 vCPU-hours."]}}